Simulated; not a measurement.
{"property": "wetting of a surface by a metal: the energies of its first pseudomorphic layers", "metal": "Ag", "substrate": "Ru(0001)", "series": ["Whole layers on Ru(0001), by the metal", "Whole layers of Ag, by the substrate"], "slab": "The slab was cut from the bulk crystal, and its lowest 2 atoms are held. Its cell has 8 atoms.", "method": "Plane-wave PAW DFT, with a dipole correction, a 18×18 k-mesh and 0.15 eV of Gaussian smearing, from which the energies are extrapolated to none. r²SCAN+rVV10 (cutoff 450 eV) chose the structures. PBEsol (420 eV), rev-vdW-DF2 (420 eV) and RPBE (420 eV) relaxed those again wherever they give a value, with no wider search. Each of these has its own lattice constant, with r²SCAN+rVV10's c/a. In the DFT code each final energy had a search for lower electronic states with collinear spins, which doesn't try every magnetic order. There is no spin–orbit, zero-point or thermal term, and no vibrations were calculated. The free atom is in each method's lowest state, which needn't be the real atom's.", "search": "Each layer has one atom in the face's smallest cell. It was relaxed from each deep hollow of the best stack so far. Each method then relaxed the best again from a shifted start with no symmetry, while the other places may be saddles. The buried layer began as the first, with its atom and the substrate's top one swapped. The face's smallest cell allows nothing with a longer period, such as a slightly denser or looser layer, a dislocation, a ripple, or an alloy or antiferromagnetic order within a layer, any of which could lie lower. The clean face is unreconstructed too, which favours wetting where the real one reconstructs.", "definitions": "A layer's energy is the best stack's with it less the best without it, for each atom, over the unstrained bulk metal. If the first is negative, a whole layer is lower than large islands on this bare surface, so the metal wets it in equilibrium. If it's positive, this pseudomorphic layer alone doesn't wet.", "known_errors": "This method missed our own mark against measurements. In r²SCAN+rVV10 the first layer's sign gave the observed growth in 29 of 35 pairs, and wrongly said 'wets' in 1 and 'does not wet' in 5, while guessing that metals alone are wetted gets 29. Most of the latter misses are cobalt's. Real growth needn't be in equilibrium, and no nitride or carbide was among those pairs. On twelve of their own faces, metals' layers, which should be zero, were within 0.04 eV of it (about 1% of their cohesive energies). The smallest cell can hold a layer that isn't stable. Growing a stack layer by layer can miss a lower one. ", "layers'_energies_over_the_bulk_metal_eV": {"layer 1": {"r²SCAN+rVV10": -0.25, "PBEsol": -0.29, "rev-vdW-DF2": -0.27, "RPBE": -0.21}, "layer 2": {"r²SCAN+rVV10": 0.06, "PBEsol": 0.06, "rev-vdW-DF2": 0.06, "RPBE": 0.11}, "layer 3": {"r²SCAN+rVV10": 0.12, "PBEsol": 0.11, "rev-vdW-DF2": 0.13, "RPBE": 0.16}}, "agreement_on_the_sign": {"layer 1": "all 4 methods agree", "layer 2": "all 4 methods agree", "layer 3": "all 4 methods agree"}, "first_layer's_change_of_the_surface_energy_J_per_m2": {"r²SCAN+rVV10": -0.65, "PBEsol": -0.74, "rev-vdW-DF2": -0.68, "RPBE": -0.51}, "first_layer's_binding_against_free_atoms_eV": {"r²SCAN+rVV10": 3.43, "PBEsol": 3.38, "rev-vdW-DF2": 3.04, "RPBE": 2.22}, "first_layer_buried_under_the_substrate's_top_layer_over_lying_on_it_eV": {"r²SCAN+rVV10": 1.35, "PBEsol": 1.47, "rev-vdW-DF2": 1.43, "RPBE": 1.38}, "free_atom's_unpaired_electrons": {"r²SCAN+rVV10": 1.0, "PBEsol": 1.0, "rev-vdW-DF2": 1.0, "RPBE": 1.0}, "bulk_metal_cohesive_energy_eV": {"r²SCAN+rVV10": 3.17, "PBEsol": 3.09, "rev-vdW-DF2": 2.77, "RPBE": 2.02}, "in_r²SCAN+rVV10": {"surface_cell_ang": [[2.697, 0.0], [1.348, 2.335]], "bulk_metal": "fcc, with a = 4.077 Å", "principal_strains_of_the_layers_percent": {"against its own fcc (111)": [-6.5, -6.5]}, "clean_slab": {"work_function_eV": 5.11}, "with 1 layer": {"neighbours_beneath_from_the_first_layer_up": ["3 Ru at 2.89 Å"], "top_layer's_other_places_over_this_one_eV": {"3 Ru at 2.88 Å, and straight above Ru at a depth of 4.47 Å": 0.0}, "bader_charges_from_the_first_layer_up_e": [-0.04], "Hirshfeld_moments_from_the_first_layer_up_muB": [0.0], "top_layer's_d_band_centre_within_-10_to_8_eV_of_the_Fermi_level_eV": -4.55, "work_function_eV": 4.68, "atoms_ang": ["Ru 0.000 0.000 2.000", "Ru 2.697 1.557 4.127", "Ru 0.000 0.000 6.244", "Ru 2.697 1.557 8.382", "Ru 0.000 0.000 10.504", "Ru 2.697 1.557 12.645", "Ru 0.000 0.001 14.775", "Ru 2.697 1.558 16.822", "Ag 5.393 3.115 19.256"]}, "with 2 layers": {"neighbours_beneath_from_the_first_layer_up": ["3 Ru at 2.88 Å", "3 Ag at 2.94 Å, and straight above Ru at a depth of 6.97 Å"], "top_layer's_other_places_over_this_one_eV": {"1 Ag at 2.94 Å and 2 Ag at 2.95 Å, and straight above Ru at a depth of 4.93 Å": 0.01}, "bader_charges_from_the_first_layer_up_e": [-0.01, -0.02], "Hirshfeld_moments_from_the_first_layer_up_muB": [0.0, 0.0], "top_layer's_d_band_centre_within_-10_to_8_eV_of_the_Fermi_level_eV": -4.67, "work_function_eV": 4.7, "atoms_ang": ["Ru 0.000 0.000 2.000", "Ru 2.697 1.557 4.127", "Ru 0.000 0.000 6.243", "Ru 2.697 1.557 8.378", "Ru 0.000 0.000 10.500", "Ru 2.697 1.557 12.643", "Ru 0.000 0.000 14.766", "Ru 2.697 1.556 16.820", "Ag 5.393 3.113 19.244", "Ag 8.090 4.667 21.739"]}, "with 3 layers": {"neighbours_beneath_from_the_first_layer_up": ["1 Ru at 2.88 Å and 2 Ru at 2.89 Å", "1 Ag at 2.92 Å and 2 Ag at 2.93 Å, and straight above Ru at a depth of 6.97 Å", "1 Ag at 2.95 Å and 2 Ag at 2.96 Å, and straight above Ru at a depth of 7.42 Å"], "top_layer's_other_places_over_this_one_eV": {"3 Ag at 2.96 Å, and straight above Ag at a depth of 5.00 Å": 0.0}, "bader_charges_from_the_first_layer_up_e": [-0.02, 0.01, -0.02], "Hirshfeld_moments_from_the_first_layer_up_muB": [0.0, 0.0, 0.0], "top_layer's_d_band_centre_within_-10_to_8_eV_of_the_Fermi_level_eV": -4.63, "work_function_eV": 4.78, "atoms_ang": ["Ru 0.000 0.000 2.000", "Ru 2.697 1.557 4.127", "Ru 0.000 -0.001 6.245", "Ru 2.697 1.556 8.382", "Ru 0.000 -0.002 10.504", "Ru 2.697 1.554 12.649", "Ru 0.000 -0.004 14.771", "Ru 2.697 1.552 16.830", "Ag 5.393 3.102 19.258", "Ag 8.090 4.643 21.739", "Ag 10.786 6.190 24.250"]}, "with the buried layer": {"top_atoms_ang": ["Ru 2.697 1.557 12.642", "Ru 0.000 0.000 14.699", "Ag 2.697 1.557 17.121", "Ru 5.393 3.114 19.512"]}}, "run_times": ["r²SCAN+rVV10 relaxation of a bulk metal in the DFT code, 2 runs (1 to 2 atoms): 8 to 12 s each on 8 vCPUs (AMD EPYC).", "r²SCAN+rVV10 relaxation of a clean slab (8 atoms): 75 s on 16 vCPUs (AMD EPYC).", "r²SCAN+rVV10 relaxation of whole layers, with the search for lower states, in the DFT code, 8 runs (9 to 11 atoms): 118 to 429 s each on 8 vCPUs (AMD EPYC).", "r²SCAN+rVV10 relaxation of whole layers from a shifted start, with no symmetry, in the DFT code, 4 runs (9 to 11 atoms): 51 to 178 s each on 8 vCPUs (AMD EPYC).", "PBEsol relaxation of a bulk metal in the DFT code, 2 runs (1 to 2 atoms): 8 s each on 8 vCPUs (AMD EPYC).", "PBEsol relaxation of a clean slab (8 atoms): 5 s on 16 vCPUs (AMD EPYC).", "PBEsol relaxation of whole layers, with the search for lower states, in the DFT code, 4 runs (9 to 11 atoms): 45 to 102 s each on 8 vCPUs (AMD EPYC).", "PBEsol relaxation of whole layers from a shifted start, with no symmetry, in the DFT code, 4 runs (9 to 11 atoms): 31 to 134 s each on 8 vCPUs (AMD EPYC).", "rev-vdW-DF2 relaxation of a bulk metal in the DFT code, 2 runs (1 to 2 atoms): 6 to 9 s each on 8 vCPUs (AMD EPYC).", "rev-vdW-DF2 relaxation of a clean slab (8 atoms): 6 s on 16 vCPUs (AMD EPYC).", "rev-vdW-DF2 relaxation of whole layers, with the search for lower states, in the DFT code, 4 runs (9 to 11 atoms): 54 to 83 s each on 8 vCPUs (AMD EPYC).", "rev-vdW-DF2 relaxation of whole layers from a shifted start, with no symmetry, in the DFT code, 4 runs (9 to 11 atoms): 32 to 143 s each on 8 vCPUs (AMD EPYC).", "RPBE relaxation of a bulk metal in the DFT code, 2 runs (1 to 2 atoms): 8 s each on 8 vCPUs (AMD EPYC).", "RPBE relaxation of a clean slab (8 atoms): 5 s on 16 vCPUs (AMD EPYC).", "RPBE relaxation of whole layers, with the search for lower states, in the DFT code, 4 runs (9 to 11 atoms): 52 to 92 s each on 8 vCPUs (AMD EPYC).", "RPBE relaxation of whole layers from a shifted start, with no symmetry, in the DFT code, 4 runs (9 to 11 atoms): 31 to 146 s each on 8 vCPUs (AMD EPYC).", "r²SCAN+rVV10 single point of a clean slab, with the search for lower states, in the DFT code (8 atoms): 68 s on 16 vCPUs (AMD EPYC).", "r²SCAN+rVV10 states of a free atom in the DFT code (1 atoms): 28 s on 8 vCPUs (AMD EPYC).", "PBEsol single point of a clean slab, with the search for lower states, in the DFT code (8 atoms): 31 s on 16 vCPUs (AMD EPYC).", "PBEsol states of a free atom in the DFT code (1 atoms): 9 s on 8 vCPUs (AMD EPYC).", "rev-vdW-DF2 single point of a clean slab, with the search for lower states, in the DFT code (8 atoms): 32 s on 16 vCPUs (AMD EPYC).", "rev-vdW-DF2 states of a free atom in the DFT code (1 atoms): 23 s on 8 vCPUs (AMD EPYC).", "RPBE single point of a clean slab, with the search for lower states, in the DFT code (8 atoms): 35 s on 16 vCPUs (AMD EPYC).", "RPBE states of a free atom in the DFT code (1 atoms): 10 s on 8 vCPUs (AMD EPYC)."]}